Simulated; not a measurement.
{"property": "structure and energy of a dislocation's core", "host": "AlN", "host_structure": "wurtzite", "dislocation": "Frank–Shockley partial", "burgers_vector": "1/6⟨2-203⟩, 3.07 Å long", "line": "⟨11-20⟩", "fault_plane": "(0001)", "form": "N core: another bonding, which relaxed from the start '5/7 ring, with every atom fourfold'; Al core: 5/7 ring, with every atom fourfold (rings as seen along the line)", "series": "The Frank–Shockley partial by host and by form, and the dislocations of AlN.", "cell": "A periodic cell of 360 atoms, 6.2 Å long along the line, has two straight dislocations of opposite sign, joined by a ribbon of I1 stacking fault. Each lies 16 Å from the nearest other, and the cell was strained to cancel its mean stress, except along the line. The two cores are chemically unlike, and can carry opposite charges, which shifts each one's electrostatic potential.", "method": "Plane-wave PAW DFT, at 0 K, with no vibrations or spin–orbit coupling. Every run has a cutoff of 330 eV (the middle of its fade, and below the program's default for many elements) and Gaussian smearing of 0.01 eV. r²SCAN relaxed the structures, at its own lattice. The values in HSE06 and a dielectric-dependent r²SCAN hybrid (23.6% exact exchange, which is 1/ε∞ in r²SCAN) are single points on those. Each supercell's energy follows the DFT code's search for lower electronic states, magnetic ones included. Forces are under 0.005 eV/Å on a 1×1×2 k-mesh that is shifted by a quarter step. The final energies and bands are on Γ-centred meshes, of 1×1×6 in r²SCAN, and 1×1×4 in HSE06 and the dielectric-dependent r²SCAN hybrid.", "search": "Classical potentials, fitted to other crystals of this sort or to this one, relaxed 4064 starts from elasticity, some after heating. DFT relaxed 4 of their low or well-known forms. The learned potential PET-MAD then relaxed 320 random leaps from the lowest, and DFT relaxed 2 of its other forms. Only neutral, stoichiometric cells of this period were tried.", "definition": "Energies are for each Å of one dislocation, as the mean of the two. The excess is over the same atoms in the perfect crystal, and depends on this cell. The core's energy is that less the array's anisotropic elastic energy and the fault's, such that a lone dipole of width d along x has 2 E_core + 2 K ln(d/b) + γd. So it depends on the choice of b as the core's radius. The excess volume is the cell's over the crystal's for the same atoms, at the crystal's length along the line. Forms are compared by the core's energy, with r²SCAN's elastic and fault energies in every method.", "known_errors": "This kind of calculation missed its check against measurements. Only 4 of 11 HSE06 level depths were within a factor of 1.5 (median error 61%), and those of partials in CdTe, ZnSe and GaN, which charge each other in these cells, were 680–850% too deep. r²SCAN matched 9 of 11 imaged forms, no better than guessing, missing AlN's edge and GaN's mixed core. Two spacings in CdTe were 1% and 11% too wide. Energies and bond lengths are unchecked. For the lowest forms of 12 partials and Lomer dislocations, a cell with 1.8 times the atoms changed the core's energy by 0.005 eV/Å (2%) on average, and the array's HSE06 gap by 0.05 eV (5%). Split and metallic cores can change several times as much. In 19 random cases, twice as many leaps from another seed found a lower form twice, by up to 0.015 eV/Å (4%), and once missed the first search's, by 0.07 eV/Å (12%). In 58 tests of r²SCAN, PBEsol and RPBE on small cells, these settings gave forces within 0.5% of those at 600 eV with the default cores.", "excess_energy_eV_per_ang": {"r²SCAN": 2.5, "HSE06": 2.481, "dielectric-dependent r²SCAN hybrid": 2.578}, "agreement": "They span 0.097 eV/Å, or 4% of their mean size.", "in_r²SCAN": {"core_energy_eV_per_ang": 1.63, "elastic_energy_eV_per_ang": 0.818, "prefactor_K_eV_per_ang": 0.814, "fault_energy_mJ_per_m2": 105, "excess_volume_ang3_per_ang": 1.5, "crystal": {"lattice_ang": {"a": 3.107, "c": 4.978}, "stiffness_GPa": {"C11": 409, "C12": 138, "C13": 106, "C33": 385, "C44": 124}}}, "forms": {"energy_over_r²SCAN's_lowest_form_eV_per_ang": {"N core: another bonding, which relaxed from the start '5/7 ring, with every atom fourfold'; Al core: 5/7 ring, with every atom fourfold (rings as seen along the line)": {"r²SCAN": 0.0, "HSE06": 0.0, "dielectric-dependent r²SCAN hybrid": 0.0}, "a bonding that a classical potential proposed": {"r²SCAN": 0.107, "HSE06": 0.082, "dielectric-dependent r²SCAN hybrid": 0.118}}, "agreement": "No method puts another form more than 0.005 eV/Å below r²SCAN's lowest.", "caution": "Some of these results are doubtful; see the notes after them.", "notes_on_the_results": {"caution": ["The forms' two cores ended from 16 to 19 Å apart along x. The elastic term makes up for that only roughly: one 60° core of Si differed by 0.06 eV/Å (18%) between 17 and 21 Å."]}}, "Kohn_Sham_levels": {"about": "In eV above the perfect crystal's valence edge, as the potential at the atoms farthest from the cores places it, and at the mesh's k-points. They include the shifts from the array's strain and its fault. Where has_gap is false, bands overlap or are partly filled. bands has up to four filled and four empty ones that reach into the gap (in a magnetic cell each is one spin's), each as its lowest and highest level, its filling, and at its end nearest mid-gap its shares within 2.3 bonds of the N core and the Al core (where an even spread gives 0.10).", "r²SCAN": {"crystal's_gap": 4.91, "highest_filled_level": 2.06, "lowest_empty_level": 3.12, "has_gap": true, "sum_of_the_moments'_sizes_muB": 1.98}, "HSE06": {"crystal's_gap": 5.59, "highest_filled_level": 2.04, "lowest_empty_level": 3.72, "has_gap": true, "sum_of_the_moments'_sizes_muB": 1.92, "bands": [[1.15, 1.43, 1.0, 0.0, 0.94], [1.36, 1.44, 1.0, 0.0, 0.94], [1.74, 2.04, 1.0, 0.94, 0.0], [1.74, 2.04, 1.0, 0.94, 0.0], [3.72, 4.05, 0.0, 0.0, 0.91], [3.86, 4.06, 0.0, 0.0, 0.93], [5.12, 6.1, 0.0, 0.07, 0.29], [5.19, 6.1, 0.0, 0.1, 0.19]]}, "dielectric-dependent r²SCAN hybrid": {"crystal's_gap": 6.64, "highest_filled_level": 2.1, "lowest_empty_level": 4.78, "has_gap": true, "sum_of_the_moments'_sizes_muB": 1.94}}, "structure_in_r²SCAN": {"about": "z is along the line, and y normal to (0001). The atoms nearest to a core are given as element, x, y and z in Å from its middle, and Löwdin charge in e (less the cell's mean). Atoms count as bonded within 1.2 times the crystal's bond, and like ones that share no unlike neighbour within 1.22 times their covalent radii's sum and 1.4 bonds (1.5 if both lack a neighbour). A core is named after the element of most of its oddly bonded atoms.", "cell_ang": [[17.12, -18.77, 0.0], [15.15, 18.77, 0.0], [0.0, 0.0, 6.21]], "N core": {"period_ang": 6.21, "in_6.21_ang_of_line": {"rings_of_3_4_5_or_7_atoms": {"4": 3, "5": 2, "7": 4}, "atoms_without_their_four_usual_neighbours": {"Al bonded to 5 N": 1, "N bonded to 3 Al": 1, "N bonded to 3 Al and 1 N": 2}}, "shortest_and_longest_bonds_ang": {"Al–N": [1.77, 2.1], "N–N": [1.58, 1.58]}, "least_and_greatest_bond_angle_deg": [80, 177], "least_and_greatest_Voronoi_volume_percent_over_the_crystal's": [-12.9, 17.5], "electron's_potential_energy_around_it_over_the_far_atoms'_eV": 0.16, "atoms": ["N 0.54 0.07 6.21 -1.12", "N 0.29 -0.69 3.11 -0.71", "Al -1.22 0.40 6.21 1.10", "Al -1.24 0.45 3.11 1.10", "Al 1.33 -0.19 4.65 1.07", "Al 1.33 -0.19 1.56 1.07", "N -0.64 -1.97 3.11 -0.72", "N -2.08 0.01 1.57 -1.12", "N -2.08 0.01 4.65 -1.12", "Al 0.68 2.16 6.21 1.08", "N 1.52 1.75 4.54 -1.07", "N 1.52 1.75 1.68 -1.07", "N -0.93 -2.19 6.21 -1.11", "Al -1.72 -1.79 4.69 1.08", "Al -1.72 -1.79 1.53 1.08", "N -1.17 2.28 3.11 -1.09", "N -1.22 2.27 6.21 -1.10", "Al 0.67 2.53 3.11 1.07", "N 2.93 -1.24 4.65 -1.02", "N 2.93 -1.24 1.56 -1.02", "Al -2.06 2.79 4.67 1.09", "Al -2.06 2.79 1.55 1.09"]}, "Al core": {"period_ang": 3.11, "in_6.21_ang_of_line": {"rings_of_3_4_5_or_7_atoms": {"5": 4, "7": 4}, "atoms_without_their_four_usual_neighbours": {"Al bonded to 1 Al and 3 N": 4}}, "shortest_and_longest_bonds_ang": {"Al–N": [1.82, 2.11], "Al–Al": [2.55, 2.55]}, "least_and_greatest_bond_angle_deg": [76, 128], "least_and_greatest_Voronoi_volume_percent_over_the_crystal's": [-9.1, 24.0], "electron's_potential_energy_around_it_over_the_far_atoms'_eV": -0.17, "atoms": ["Al 0.25 -1.48 3.11 0.90", "Al 0.25 -1.49 6.21 0.91", "Al 1.65 0.64 0.00 0.91", "Al 1.65 0.64 3.11 0.91", "N -0.68 -1.64 4.66 -1.06", "N -0.68 -1.64 1.55 -1.06", "Al -2.20 -0.48 1.55 1.05", "Al -2.20 -0.48 4.66 1.05", "N -1.81 1.59 4.66 -0.99", "N -1.81 1.59 1.55 -0.99", "N 2.52 0.21 1.55 -1.09", "N 2.52 0.21 4.66 -1.09", "Al -0.89 2.41 6.21 1.03", "Al -0.89 2.41 3.11 1.03", "N 1.07 2.37 6.21 -1.06", "N 1.07 2.37 3.11 -1.06", "N 1.97 -2.11 3.11 -1.10", "N 1.97 -2.11 6.21 -1.10", "Al 2.81 -1.63 4.66 1.11", "Al 2.81 -1.63 1.55 1.11", "N -3.16 -1.06 6.21 -1.04", "N -3.16 -1.06 3.11 -1.04"]}}, "run_times": ["r²SCAN relaxations of a clean dipole's atoms and cell, in the DFT code, 5 runs (356 to 360 atoms): 686 to 3,670 s each on 8 vCPUs (AMD EPYC).", "r²SCAN single point of a clean dipole, with a search for lower electronic states, in the DFT code (360 atoms): 651 s on 16 vCPUs (AMD EPYC).", "HSE06 single point of a clean dipole, with a search for lower electronic states, in the DFT code (360 atoms): 31 s on one H200.", "dielectric-dependent r²SCAN hybrid single point of a clean dipole, with a search for lower electronic states, in the DFT code (360 atoms): 42 s on one H200.", "r²SCAN relaxations of the stacking fault alone, in the DFT code (14 atoms): 30 s on 8 vCPUs (AMD EPYC).", "a search for other forms of the cores, with the learned potential PET-MAD, 2 runs (356 to 360 atoms): 518 to 711 s each on 16 vCPUs (AMD EPYC, Intel Xeon).", "r²SCAN single point of the perfect supercell, with a search for lower electronic states, in the DFT code (384 atoms): 176 s on 16 vCPUs (AMD EPYC).", "HSE06 single point of the perfect supercell, with a search for lower electronic states, in the DFT code (384 atoms): 24 s on one H100.", "dielectric-dependent r²SCAN hybrid single point of the perfect supercell, with a search for lower electronic states, in the DFT code (384 atoms): 37 s on one H200."]}